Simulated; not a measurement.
{"material": "P6/mmm NbB₂(11-20) on I4mm BaSrTi₂O₆(110) [perovskite (100)]", "family": "metals on semiconductors and insulators", "design": {"substrate": "BaSrTi2O6", "film": "NbB2", "fit": 1}, "method": "One abrupt interface between two stoichiometric slabs in vacuum, at 0 K, with the film strained to the substrate. Indices are on the axes of each space group's standard setting. Each crystal was relaxed beforehand in r²SCAN+rVV10 in VASP. The learned potential PET-MAD ranked its faces and endings, and with D3 chose the arrangement, and but for magnetic metals and some other magnets set the film's thinning and inner displacements and each slab's far face, which DFT holds as they are. r²SCAN+rVV10 in our DFT code (PAW, 480 eV, dipole correction) relaxed up to 6 Å on each side of the interface, and the same atoms of each slab alone, for up to three pairs of endings. The values are those of the pair with the highest work of separation less the cost of its two cuts, which is the potential's less what the bare slabs gain in DFT. Band edges are those of the unstrained bulk crystals in HSE06, plus any spin–orbit shift from r²SCAN in VASP, lined up by the atoms' potentials in each slab's middle, and followed to the interface along any field there.", "check_against_measurements": {"summary": "The barriers were compared with published measurements on 249 pairs, whatever face was measured and with a pair's two barriers related by its measured gap, and were 0.45 eV off for electrons and 0.53 for holes (root mean square), with the largest misses on wide gaps. Their differences between two substrates under one metal beat predicting none, though for electrons only narrowly without the gaps of over 5 eV, but those between two metals on one substrate didn't: they were 0.44 eV off against 0.38, though 70% of those measured at 0.2 eV or more had the right sign. The works were compared with those of 62 pairs, mostly from liquid drops on ceramics or glass and then raised by 28% (the median by which the solid metals' calculated surface energies exceed their liquids' measured surface tensions), and were 0.76 J/m² too high on average, most of all on nitrides, SiC and diamond, and their differences were worse than predicting none (1.04 against 0.54 J/m²). The dipole is unchecked. Where two metals' barriers were calculated to differ by 0.65 eV or more, the measured difference was typically a third of that, so a ranking of metals is the calculation's, and may not hold in real contacts. The 25 electron barriers that were calculated at 0.6 eV or less, with 1.5 eV or more for holes, were 0.5 eV too low on average. About a fifth of the library was added after this comparison: most of its magnets, ordered alloys and semimetals, every crystal of over 24 atoms, and those with Pr, Nd or a noble gas. Eleven electron barriers with those metals, seven of them Cr's, were then 0.77 eV off, or 0.43 without Cr on BN, which was 2.2 eV too low. Three more were stopped unfinished.", "properties": {"electron barrier": {"bar": "missed, with an error in a change of substrate of 0.63 eV, against a bar of 0.40 and 1.31 for predicting no change", "least_change_taken_as_resolved": "0.65 eV"}, "hole barrier": {"bar": "missed, with an error in a change of substrate of 0.80 eV, against a bar of 0.40 and 1.71 for predicting no change", "least_change_taken_as_resolved": "0.8 eV"}}, "failed": {"a barrier's change between two metals on one substrate": "an error of 0.44 eV, against a bar of 0.40 and 0.38 for predicting no change", "work of separation": "an error in a change of 1.04 J/m², against a bar of 0.45 and 0.54 for predicting no change"}}, "known_limit": "Against measurements of liquid metals on crystals with a gap, this method's works of separation did worse than predicting no change. They are those of ideal, clean faces, and can be many times the measured ones, above all on diamond, SiC and nitrides. Our DFT code often warns that a k-mesh, which is shifted off Γ, lacks the crystal's symmetry. For 107 bulk crystals with that warning, the HSE06 gaps were within 0.1 eV of VASP's. Its effect on the slabs is untested.", "warnings": ["BaSrTi₂O₆ is a small ordered cell, which stands for a crystal whose mixed atoms are usually disordered. Its gap and band edges may differ from a random one's by a few tenths of an eV.", "Nothing tests how far the two crystals would react in time, or whether this interface could be grown. Other faces, endings or oxygen contents can give very different values."], "caution": "Some of these results are doubtful; see the notes after them.", "substrate": {"formula": "BaSrTi2O6", "space_group": "I4mm", "lattice_lengths_A": [5.577, 5.577, 7.928], "face": "(110)", "cells_in_the_ending": 1, "outer_planes_before_relaxing": "Ti₂O₄, BaSrO₂ at 2.0 Å", "on_the_relaxed_bare_face": "each element's outermost atom lies at a depth of 0.0 Å for O, 0.1 Å for Ti, 1.8 Å for Sr and 1.9 Å for Ba", "hse06_gap_eV": 3.31, "r2scan_rvv10_gap_without_spin_orbit_coupling_eV": 2.23, "spin_orbit_coupling_included": true, "bare_ionisation_energy_eV": 7.32, "bare_electron_affinity_eV": 4.01}, "film": {"formula": "NbB2", "space_group": "P6/mmm", "lattice_lengths_A": [3.098, 3.098, 3.32], "face": "(11-20)", "cells_in_the_ending": 1, "outer_planes_before_relaxing": "NbB₂, NbB₂ at 1.5 Å", "on_the_relaxed_bare_face": "each element's outermost atom lies at a depth of 0.0 Å for B and 0.1 Å for Nb", "note": "The lattice lengths are the unstrained crystal's, and the bare levels the strained film's.", "bare_work_function_eV": 4.91}, "fit": "5 cells of NbB₂(11-20) on 3 of BaSrTi₂O₆(110), with [1-100] along [1-11], in 93.8 Å² and 270 atoms; the film is strained by +4.2% and +1.0% in the plane and −1.0% along its normal", "values": {"electron_barrier_eV": 0.29, "hole_barrier_eV": 3.02, "work_of_separation_J_per_m2": 1.84, "shortest_distance_across_A": 1.99, "interface_dipole_eV": 0.61}, "standard_errors": {"electron_barrier_eV": 0.2, "hole_barrier_eV": 0.2, "interface_dipole_eV": 0.2}, "definitions": {"electron_barrier_eV": "The substrate's conduction edge less the Fermi level.", "hole_barrier_eV": "The Fermi level less the substrate's valence edge.", "work_of_separation_J_per_m2": "The energy to part the interface into two relaxed slabs, with the film still strained.", "shortest_distance_across_A": "The shortest distance between an atom of the substrate and one of the film.", "interface_dipole_eV": "How far joining raises the film's levels against the substrate's, from where a common vacuum level puts them.", "standard_errors": "Rough allowances for tied endings, a field in a slab, charge in r²SCAN's bands or a semimetal's gap on the k-mesh. They aren't statistical, and leave out the method's own error."}, "search": ["the learned potential PET-MAD, with D3's dispersion, relaxed 32 placings of 2 pairs of endings, and has a work of separation of 2.02 J/m² for this one", "BaSrTi₂O₆ ends, before relaxing and in one cell of its face, in Ti₂O₄, BaSrO₂ at 2.0 Å", "NbB₂ ends, before relaxing and in one cell of its face, in NbB₂, NbB₂ at 1.5 Å", "BaSrTi₂O₆'s indices are on its ordered cell's axes, and its (110) is the (100) face of its parent perovskite"], "other_endings": ["in the same DFT with BaSrTi₂O₆ ending in BaSrO₂, Ti₂O₄ at 2.0 Å, which ranks 0.59 J/m² behind: electron barrier 0.57 eV, hole barrier 2.73 eV, dipole +3.46 eV and work of separation 1.25 J/m², with a bare ionisation energy of 4.18 eV for BaSrTi₂O₆ and Nb–O nearest across (its joined cell's furthest atom, of O, moved 1.03 Å; less sure, for the start of a reaction or of mixing)"], "bonding": "shortest distance across 1.99 Å (Nb–O, the film's atom first); contacts within 1.17 times their covalent radii and 0.7 Å of both atoms' shortest: Nb–O 5.3 per nm² at 1.99–2.15 Å, B–Ti 5.3 per nm² at 2.41–2.82 Å", "structure": {"cell_A": [[5.592, 0.0, 0.0], [-0.087, 16.774, 0.0], [0.0, 0.0, 44.8]], "symbols": "Ba Sr O O O Ti Ti O O O Ba Sr O O O Ti Ti O O O Ba Sr O O O Ti Ti O O O Ba Sr O O O Ti Ti O O O Ba Sr O O O Ti Ti O O O Ba Sr O O O Ti Ti O O O Ba Sr O O O Ti Ti O O O Ba Sr O O O Ti Ti O O O Ba Sr O O O Ti Ti O O O Ba Sr O O O Ti Ti O O O Ba Sr O O O Ti Ti O O O Ba Sr O O O Ti Ti O O O Ba Sr O O O Ti Ti O O O Ba Sr O O O Ti Ti O O O Ba Sr O O O Ti Ti O O O Nb B B Nb B B Nb B B Nb B B Nb B B Nb B B Nb B B Nb B B Nb B B Nb B B Nb B B Nb B B Nb B B Nb B B Nb B B Nb B B Nb B B Nb B B Nb B B Nb B B Nb B B Nb B B Nb B B Nb B B Nb B B Nb B B Nb B B Nb B B Nb B B Nb B B Nb B B Nb B B Nb B B Nb B B Nb B B Nb B B Nb B B Nb B B Nb B B Nb B B", "substrate_atoms": 150, "positions_from_the_learned_potential_A": [[2.77, 2.82, 7.02], [0.0, 0.01, 7.31], [2.72, 0.03, 7.03], [5.54, 2.87, 7.03], [1.34, 4.23, 8.97], [2.76, 5.6, 8.93], [-0.01, 2.8, 8.93], [4.12, 4.24, 8.95], [1.35, 1.45, 8.96], [4.15, 1.43, 8.94], [5.57, 0.02, 10.99], [2.78, 2.81, 10.98], [5.51, 2.84, 10.96], [2.75, 0.06, 10.96], [4.13, 1.45, 12.91], [-0.01, 2.79, 12.91], [2.77, 5.59, 12.91], [1.33, 1.46, 12.91], [4.11, 4.25, 12.91], [1.32, 4.25, 12.92], [2.76, 2.82, 14.89], [5.58, 0.01, 14.89], [2.74, 0.05, 14.89], [5.53, 2.85, 14.89], [1.32, 4.25, 16.85], [2.77, 5.59, 16.86], [-0.01, 2.79, 16.86], [4.11, 4.25, 16.86], [1.33, 1.46, 16.86], [4.13, 1.45, 16.86], [5.57, 0.02, 18.83], [2.77, 2.8, 18.83], [5.52, 2.84, 18.83], [2.75, 0.06, 18.83], [4.14, 1.48, 20.72], [5.56, 2.79, 20.78], [2.76, 5.59, 20.8], [1.33, 1.5, 20.78], [4.09, 4.27, 20.8], [1.31, 4.29, 20.9], [2.76, 2.81, 22.79], [5.57, 0.08, 22.63], [2.81, 0.17, 22.65], [5.41, 2.78, 22.81], [1.24, 4.21, 24.61], [2.52, 5.45, 24.82], [0.06, 2.55, 24.79], [4.03, 4.12, 25.08], [1.34, 1.35, 24.54], [4.16, 1.26, 25.01], [2.74, 8.41, 7.02], [-0.03, 5.6, 7.31], [2.69, 5.63, 7.03], [5.51, 8.46, 7.03], [1.31, 9.82, 8.97], [2.74, 11.19, 8.93], [-0.04, 8.4, 8.93], [4.09, 9.83, 8.95], [1.32, 7.04, 8.96], [4.12, 7.03, 8.94], [5.54, 5.61, 10.99], [2.75, 8.4, 10.98], [5.48, 8.43, 10.96], [2.72, 5.65, 10.96], [4.1, 7.04, 12.91], [-0.04, 8.39, 12.91], [2.74, 11.18, 12.91], [1.3, 7.05, 12.91], [4.08, 9.84, 12.91], [1.29, 9.84, 12.92], [2.73, 8.41, 14.89], [5.56, 5.6, 14.89], [2.71, 5.64, 14.89], [5.5, 8.44, 14.89], [1.29, 9.84, 16.85], [2.74, 11.18, 16.86], [-0.04, 8.39, 16.86], [4.08, 9.84, 16.86], [1.3, 7.05, 16.86], [4.1, 7.04, 16.86], [5.54, 5.62, 18.83], [2.75, 8.39, 18.83], [5.49, 8.44, 18.83], [2.72, 5.65, 18.83], [4.1, 7.06, 20.81], [5.53, 8.38, 20.8], [2.73, 11.19, 20.76], [1.29, 7.06, 20.9], [4.06, 9.84, 20.8], [1.28, 9.85, 20.89], [2.76, 8.42, 22.84], [5.48, 5.54, 22.81], [2.9, 5.63, 22.9], [5.39, 8.48, 22.87], [1.25, 9.93, 24.58], [2.38, 11.33, 24.73], [0.11, 8.35, 24.79], [4.07, 10.32, 25.11], [1.28, 7.0, 24.62], [4.12, 7.19, 25.1], [2.71, 14.0, 7.02], [-0.06, 11.19, 7.31], [2.66, 11.22, 7.03], [5.48, 14.05, 7.03], [1.28, 15.41, 8.97], [2.79, 0.01, 8.93], [-0.07, 13.99, 8.93], [4.06, 15.42, 8.95], [1.29, 12.63, 8.96], [4.09, 12.62, 8.94], [5.51, 11.21, 10.99], [2.72, 13.99, 10.98], [5.46, 14.02, 10.96], [2.69, 11.24, 10.96], [4.08, 12.63, 12.91], [-0.07, 13.98, 12.91], [2.71, 16.77, 12.91], [1.27, 12.64, 12.91], [4.05, 15.44, 12.91], [1.27, 15.43, 12.92], [2.7, 14.0, 14.89], [5.53, 11.19, 14.89], [2.68, 11.23, 14.89], [5.47, 14.03, 14.89], [1.27, 15.43, 16.85], [2.71, 16.77, 16.86], [-0.07, 13.98, 16.86], [4.05, 15.44, 16.86], [1.27, 12.64, 16.86], [4.08, 12.63, 16.86], [5.51, 11.21, 18.83], [2.72, 13.99, 18.83], [5.46, 14.03, 18.83], [2.69, 11.24, 18.83], [4.05, 12.62, 20.71], [5.51, 13.98, 20.72], [2.8, 0.01, 20.77], [1.26, 12.62, 20.78], [4.05, 15.43, 20.75], [1.25, 15.42, 20.82], [2.7, 13.99, 22.65], [5.42, 11.19, 22.75], [2.85, 11.31, 22.85], [5.35, 13.89, 22.67], [1.25, 15.47, 24.31], [2.69, 16.63, 24.61], [-0.05, 14.18, 24.49], [4.12, 15.57, 24.3], [1.13, 12.69, 24.49], [4.01, 13.24, 25.19], [1.33, 0.48, 37.71], [5.02, 2.16, 37.78], [3.23, 2.15, 37.78], [4.13, 0.48, 36.31], [2.27, 2.16, 36.28], [0.39, 2.15, 36.28], [1.34, 0.48, 34.73], [5.06, 2.15, 34.74], [3.19, 2.15, 34.74], [4.13, 0.48, 33.21], [2.27, 2.16, 33.21], [0.39, 2.16, 33.21], [1.34, 0.47, 31.66], [5.06, 2.15, 31.68], [3.18, 2.15, 31.69], [4.13, 0.49, 30.14], [2.26, 2.15, 30.16], [0.39, 2.16, 30.16], [1.33, 0.5, 28.55], [5.05, 2.21, 28.61], [3.2, 2.2, 28.61], [4.14, 0.63, 27.05], [2.19, 2.24, 27.18], [0.44, 2.28, 27.14], [1.32, 3.83, 37.71], [5.0, 5.51, 37.78], [3.21, 5.51, 37.78], [4.11, 3.83, 36.31], [2.25, 5.51, 36.28], [0.37, 5.51, 36.28], [1.32, 3.83, 34.73], [5.04, 5.51, 34.74], [3.17, 5.51, 34.74], [4.11, 3.83, 33.21], [2.25, 5.51, 33.21], [0.37, 5.51, 33.21], [1.32, 3.83, 31.68], [5.04, 5.51, 31.7], [3.16, 5.51, 31.7], [4.11, 3.84, 30.19], [2.25, 5.51, 30.19], [0.36, 5.51, 30.19], [1.32, 3.87, 28.66], [5.03, 5.53, 28.65], [3.17, 5.53, 28.64], [4.09, 3.92, 27.07], [2.18, 5.55, 27.17], [0.43, 5.53, 27.21], [1.3, 7.19, 37.71], [4.98, 8.87, 37.78], [3.19, 8.86, 37.78], [4.1, 7.19, 36.31], [2.23, 8.86, 36.28], [0.35, 8.86, 36.28], [1.3, 7.19, 34.73], [5.02, 8.86, 34.74], [3.15, 8.86, 34.74], [4.1, 7.19, 33.21], [2.23, 8.87, 33.21], [0.35, 8.87, 33.21], [1.3, 7.19, 31.69], [5.03, 8.86, 31.7], [3.15, 8.87, 31.7], [4.09, 7.19, 30.2], [2.23, 8.85, 30.19], [0.34, 8.85, 30.18], [1.3, 7.18, 28.68], [5.01, 8.84, 28.63], [3.16, 8.84, 28.64], [4.09, 7.18, 27.09], [2.16, 8.81, 27.2], [0.4, 8.78, 27.15], [1.28, 10.54, 37.71], [4.97, 12.22, 37.78], [3.17, 12.22, 37.78], [4.08, 10.54, 36.31], [2.21, 12.22, 36.28], [0.34, 12.22, 36.28], [1.28, 10.54, 34.73], [5.0, 12.22, 34.74], [3.14, 12.22, 34.74], [4.08, 10.54, 33.21], [2.21, 12.22, 33.21], [0.34, 12.22, 33.21], [1.28, 10.54, 31.68], [5.01, 12.23, 31.68], [3.13, 12.23, 31.68], [4.08, 10.53, 30.18], [2.21, 12.21, 30.15], [0.34, 12.22, 30.15], [1.28, 10.48, 28.65], [5.0, 12.18, 28.6], [3.15, 12.17, 28.59], [4.07, 10.46, 27.05], [2.16, 12.05, 27.13], [0.43, 12.13, 27.19], [1.26, 13.9, 37.71], [4.95, 15.58, 37.78], [3.16, 15.57, 37.78], [4.06, 13.9, 36.31], [2.2, 15.57, 36.28], [0.32, 15.57, 36.28], [1.27, 13.9, 34.73], [4.99, 15.57, 34.74], [3.12, 15.57, 34.74], [4.06, 13.9, 33.21], [2.2, 15.58, 33.21], [0.32, 15.58, 33.21], [1.27, 13.91, 31.65], [4.99, 15.58, 31.66], [3.11, 15.58, 31.66], [4.07, 13.9, 30.13], [2.2, 15.58, 30.11], [0.33, 15.58, 30.11], [1.29, 13.88, 28.53], [4.98, 15.59, 28.54], [3.14, 15.6, 28.54], [4.07, 13.81, 27.05], [2.19, 15.67, 27.03], [0.36, 15.52, 27.06]], "relaxed_positions_A": [[2.77, 2.82, 7.02], [0.0, 0.01, 7.31], [2.72, 0.03, 7.03], [5.54, 2.87, 7.03], [1.34, 4.23, 8.97], [2.76, 5.6, 8.93], [-0.01, 2.8, 8.93], [4.12, 4.24, 8.95], [1.35, 1.45, 8.96], [4.15, 1.43, 8.94], [5.57, 0.02, 10.99], [2.78, 2.81, 10.98], [5.51, 2.84, 10.96], [2.75, 0.06, 10.96], [4.13, 1.45, 12.91], [-0.01, 2.79, 12.91], [2.77, 5.59, 12.91], [1.33, 1.46, 12.91], [4.11, 4.25, 12.91], [1.32, 4.25, 12.92], [2.76, 2.82, 14.89], [5.58, 0.01, 14.89], [2.74, 0.05, 14.89], [5.53, 2.85, 14.89], [1.32, 4.25, 16.85], [2.77, 5.59, 16.86], [-0.01, 2.79, 16.86], [4.11, 4.25, 16.86], [1.33, 1.46, 16.86], [4.13, 1.45, 16.86], [5.57, 0.02, 18.83], [2.77, 2.8, 18.83], [5.52, 2.84, 18.83], [2.75, 0.06, 18.83], [4.13, 1.48, 20.72], [5.56, 2.79, 20.79], [2.77, 5.59, 20.83], [1.32, 1.51, 20.77], [4.09, 4.27, 20.78], [1.3, 4.3, 20.9], [2.75, 2.83, 22.79], [5.58, 0.07, 22.64], [2.81, 0.2, 22.65], [5.39, 2.79, 22.81], [1.25, 4.2, 24.59], [2.55, 5.44, 24.81], [0.05, 2.58, 24.77], [4.01, 4.12, 25.07], [1.32, 1.37, 24.52], [4.16, 1.25, 25.03], [2.74, 8.41, 7.02], [-0.03, 5.6, 7.31], [2.69, 5.63, 7.03], [5.51, 8.46, 7.03], [1.31, 9.82, 8.97], [2.74, 11.19, 8.93], [-0.04, 8.4, 8.93], [4.09, 9.83, 8.95], [1.32, 7.04, 8.96], [4.12, 7.03, 8.94], [5.54, 5.61, 10.99], [2.75, 8.4, 10.98], [5.48, 8.43, 10.96], [2.72, 5.65, 10.96], [4.1, 7.04, 12.91], [-0.04, 8.39, 12.91], [2.74, 11.18, 12.91], [1.3, 7.05, 12.91], [4.08, 9.84, 12.91], [1.29, 9.84, 12.92], [2.73, 8.41, 14.89], [5.56, 5.6, 14.89], [2.71, 5.64, 14.89], [5.5, 8.44, 14.89], [1.29, 9.84, 16.85], [2.74, 11.18, 16.86], [-0.04, 8.39, 16.86], [4.08, 9.84, 16.86], [1.3, 7.05, 16.86], [4.1, 7.04, 16.86], [5.54, 5.62, 18.83], [2.75, 8.39, 18.83], [5.49, 8.44, 18.83], [2.72, 5.65, 18.83], [4.09, 7.06, 20.8], [5.53, 8.37, 20.83], [2.73, 11.16, 20.8], [1.29, 7.07, 20.9], [4.06, 9.84, 20.79], [1.28, 9.85, 20.89], [2.76, 8.42, 22.87], [5.48, 5.55, 22.85], [2.9, 5.63, 22.88], [5.38, 8.46, 22.86], [1.24, 9.92, 24.57], [2.39, 11.3, 24.75], [0.1, 8.32, 24.8], [4.03, 10.33, 25.1], [1.28, 7.0, 24.61], [4.14, 7.17, 25.08], [2.71, 14.0, 7.02], [-0.06, 11.19, 7.31], [2.66, 11.22, 7.03], [5.48, 14.05, 7.03], [1.28, 15.41, 8.97], [2.79, 0.01, 8.93], [-0.07, 13.99, 8.93], [4.06, 15.42, 8.95], [1.29, 12.63, 8.96], [4.09, 12.62, 8.94], [5.51, 11.21, 10.99], [2.72, 13.99, 10.98], [5.46, 14.02, 10.96], [2.69, 11.24, 10.96], [4.08, 12.63, 12.91], [-0.07, 13.98, 12.91], [2.71, 16.77, 12.91], [1.27, 12.64, 12.91], [4.05, 15.44, 12.91], [1.27, 15.43, 12.92], [2.7, 14.0, 14.89], [5.53, 11.19, 14.89], [2.68, 11.23, 14.89], [5.47, 14.03, 14.89], [1.27, 15.43, 16.85], [2.71, 16.77, 16.86], [-0.07, 13.98, 16.86], [4.05, 15.44, 16.86], [1.27, 12.64, 16.86], [4.08, 12.63, 16.86], [5.51, 11.21, 18.83], [2.72, 13.99, 18.83], [5.46, 14.03, 18.83], [2.69, 11.24, 18.83], [4.06, 12.63, 20.71], [5.51, 13.94, 20.75], [2.81, -0.0, 20.75], [1.27, 12.63, 20.77], [4.05, 15.45, 20.76], [1.26, 15.44, 20.82], [2.71, 13.97, 22.68], [5.42, 11.18, 22.8], [2.85, 11.29, 22.82], [5.37, 13.9, 22.68], [1.29, 15.47, 24.35], [2.7, 16.66, 24.52], [-0.04, 14.18, 24.52], [4.13, 15.57, 24.27], [1.16, 12.69, 24.5], [4.03, 13.23, 25.17], [1.32, 0.46, 37.78], [5.01, 2.14, 37.85], [3.21, 2.14, 37.85], [4.12, 0.46, 36.38], [2.25, 2.14, 36.35], [0.37, 2.14, 36.35], [1.32, 0.46, 34.8], [5.04, 2.14, 34.81], [3.18, 2.14, 34.81], [4.12, 0.46, 33.28], [2.25, 2.14, 33.28], [0.38, 2.14, 33.28], [1.31, 0.45, 31.71], [5.05, 2.14, 31.74], [3.16, 2.13, 31.74], [4.12, 0.47, 30.2], [2.25, 2.14, 30.22], [0.37, 2.15, 30.2], [1.29, 0.49, 28.61], [5.03, 2.21, 28.65], [3.18, 2.19, 28.67], [4.07, 0.66, 27.09], [2.19, 2.2, 27.22], [0.43, 2.27, 27.18], [1.3, 3.82, 37.78], [4.99, 5.5, 37.85], [3.2, 5.49, 37.85], [4.1, 3.82, 36.38], [2.24, 5.49, 36.35], [0.36, 5.49, 36.35], [1.31, 3.82, 34.8], [5.03, 5.49, 34.81], [3.16, 5.49, 34.81], [4.1, 3.82, 33.28], [2.24, 5.5, 33.28], [0.36, 5.5, 33.28], [1.31, 3.83, 31.74], [5.04, 5.5, 31.76], [3.15, 5.5, 31.76], [4.1, 3.84, 30.25], [2.24, 5.5, 30.23], [0.35, 5.5, 30.24], [1.31, 3.86, 28.71], [5.0, 5.52, 28.69], [3.16, 5.52, 28.68], [4.1, 3.92, 27.13], [2.17, 5.53, 27.2], [0.41, 5.51, 27.24], [1.28, 7.17, 37.78], [4.97, 8.85, 37.85], [3.18, 8.85, 37.85], [4.08, 7.17, 36.38], [2.22, 8.85, 36.35], [0.34, 8.85, 36.35], [1.29, 7.17, 34.8], [5.01, 8.85, 34.81], [3.14, 8.85, 34.81], [4.08, 7.17, 33.28], [2.22, 8.85, 33.28], [0.34, 8.85, 33.28], [1.29, 7.17, 31.74], [5.01, 8.85, 31.76], [3.13, 8.85, 31.76], [4.08, 7.17, 30.26], [2.22, 8.84, 30.24], [0.33, 8.84, 30.23], [1.29, 7.16, 28.72], [4.99, 8.82, 28.67], [3.16, 8.83, 28.68], [4.08, 7.18, 27.13], [2.15, 8.8, 27.23], [0.4, 8.77, 27.19], [1.27, 10.53, 37.78], [4.95, 12.21, 37.85], [3.16, 12.2, 37.85], [4.07, 10.53, 36.38], [2.2, 12.2, 36.35], [0.32, 12.2, 36.35], [1.27, 10.53, 34.8], [4.99, 12.2, 34.81], [3.12, 12.2, 34.81], [4.07, 10.53, 33.28], [2.2, 12.21, 33.28], [0.32, 12.21, 33.28], [1.27, 10.52, 31.73], [5.0, 12.21, 31.74], [3.12, 12.21, 31.74], [4.07, 10.51, 30.24], [2.21, 12.19, 30.2], [0.33, 12.2, 30.22], [1.25, 10.46, 28.7], [4.98, 12.16, 28.67], [3.14, 12.14, 28.64], [4.05, 10.46, 27.11], [2.14, 12.04, 27.16], [0.4, 12.12, 27.24], [1.25, 13.88, 37.78], [4.94, 15.56, 37.85], [3.14, 15.56, 37.85], [4.05, 13.88, 36.38], [2.18, 15.56, 36.35], [0.31, 15.56, 36.35], [1.25, 13.88, 34.8], [4.97, 15.56, 34.81], [3.11, 15.56, 34.81], [4.05, 13.88, 33.28], [2.18, 15.56, 33.28], [0.31, 15.56, 33.28], [1.27, 13.88, 31.71], [4.98, 15.55, 31.72], [3.1, 15.57, 31.72], [4.05, 13.87, 30.2], [2.19, 15.57, 30.16], [0.31, 15.56, 30.16], [1.3, 13.84, 28.61], [4.96, 15.56, 28.56], [3.13, 15.6, 28.56], [4.1, 13.75, 27.09], [2.12, 15.67, 27.09], [0.37, 15.45, 27.1]], "largest_force_eV_per_A": 0.029}, "notes_on_the_results": {"warnings": ["The Fermi level has reached r²SCAN's own conduction band, whose carriers hold it back, so the barriers are less sure. The edges are read just behind the relaxed atoms.", "The crystals have begun to react or mix, and the values include that. These atoms have lost at least half of their shortest bonds to their own crystal, and are bonded to the other: 2 O of BaSrTi₂O₆ (from Ti to Nb)."]}, "run_times": ["structure search with the learned potential PET-MAD and D3 (270 atoms): 928 s on 16 vCPUs (AMD EPYC).", "r²SCAN+rVV10 potentials and edges of a bulk crystal in our DFT code (10 atoms): 10 s on 16 vCPUs (AMD EPYC).", "HSE06 band edges of a bulk crystal in our DFT code (10 atoms): 11 s on 16 vCPUs (AMD EPYC).", "r²SCAN+rVV10 relaxation of a slab in our DFT code, 5 runs (120 to 270 atoms): 51 to 2,276 s each on 16 vCPUs (AMD EPYC).", "r²SCAN+rVV10 single point of a slab in our DFT code, 2 runs (270 atoms): 256 to 595 s each on 60 vCPUs (AMD EPYC, Intel Xeon).", "r²SCAN+rVV10 single point of a slab in our DFT code, 3 runs (120 to 150 atoms): 34 to 157 s each on 16 vCPUs (AMD EPYC)."]}